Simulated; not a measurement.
{"step": "SiCl2I* → SiCl2* + I*", "face": "hexagonal MoSi₂(10-11)", "method": "r²SCAN+rVV10 single points in two plane-wave PAW programs, our DFT code and VASP 6.6.1 (at 600 eV, mostly on its GW or hard potentials, with real-space projectors and from a rough start in RPBE), on a saddle and the minima on its two sides, as rev-vdW-DF2 made them from a learned potential's path. They share the slab of 60 atoms, the k-mesh and the smearing. Both values are without spin, so that they can be compared. rev-vdW-DF2 found no moment at the saddle, though r²SCAN may have a lower, magnetic state. The minima needn't be the lowest states of the reactants and products, and a star marks what is adsorbed. This tests the programs, and says nothing of the functional's own error.", "bonded": {"before": "Si to 1 Si; I to 1 Mo and 1 Si", "top": "Si to 1 Si; I to 1 Mo and 1 Si", "after": "Si to 2 Si; I to 1 Mo and 1 Si"}, "top_above_the_minimum_before_it_eV": {"our DFT code": 0.135, "VASP": 0.137, "difference": "0.002 eV, 1.5% of their mean size"}, "top_above_the_minimum_after_it_eV": {"our DFT code": 0.559, "VASP": 0.564, "difference": "0.005 eV, 0.9% of their mean size"}, "run_times": ["r²SCAN+rVV10 single point on a slab in our DFT code, with a search for lower electronic states, 3 runs (64 atoms): 90 to 219 s each on 16 vCPUs (AMD EPYC, Intel Xeon)."]}